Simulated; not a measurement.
{"subject": "Segregation of H to the Σ9 (221)[1-10] symmetric tilt boundary of W (bcc)", "series": ["Guests at the Σ9 (221)[1-10] symmetric tilt boundary of W (bcc), in which the guest changes", "H at the grain boundaries of W (bcc), in which the boundary changes", "H at the Σ9 (221)[1-10] symmetric tilt boundary of bcc metals, in which the host changes"], "method": "Plane-wave PAW r²SCAN, at a cutoff of 510 eV, with no spin–orbit coupling, zero-point energy or entropy. The periodic cell has 148 sites and one guest for every 0.90 nm² of the boundary, 7.1 Å from its images. Its size is fixed, and its second boundary, whose atoms are held, is 13.3 Å away. The learned potential PET-MAD proposed forms at the boundary from 130 starts. r²SCAN relaxed 14 of those forms, mostly the likeliest to be lowest. The perfect crystal, in a cell of 128 sites, was searched likewise. The starts had the guest both on sites and in holes, and an atom that it replaces goes to the perfect crystal. A guest beside a vacancy wasn't tried, and a large one may lie lower there. Relaxations ran to 0.015 eV/Å, looser than the program's default, on 4 k-points with a Gaussian smearing of 0.25 eV. Each energy is a single point on 23 k-points, at a smearing of 0.15 eV, with a search for lower electronic states, extrapolated to no smearing. In those the program solves a few k-points and interpolates to the rest, which isn't its default, and the search's trials take a coarser mesh. The other cells' meshes are about as dense. The other methods are such single points on r²SCAN's lowest structures, scaled to their own volume of W: PBEsol (480 eV, lengths × 0.9952) and RPBE (480 eV, lengths × 1.0091). Neighbours are an element's atoms up to 1.25 times as far as its nearest. A segregation energy is a form's energy less that of the guest's lowest form in the perfect crystal, so a negative one means that the boundary binds it. Whether the guest would dissolve or precipitate isn't tested.", "known_errors": "In our tests on 14 cases in metals, twice the area moved the lowest segregation energy by 0.04 eV on average (6% of the mean size, and at most 0.20 eV), and the change in the work of separation by 0.05 eV on average (5% of the mean size, and at most 0.39 eV). Harder searches on other potentials found a form over 0.05 eV lower, in the bulk or at the boundary, in none of 40 random cases, and on the faces in 1 of 40.", "lab_check": "This sort missed its lab check, of segregation energies in metals. Differences between guests' enthalpies in one metal were off by 0.43 eV, or 139% of their measured size. The median of three of our higher-energy boundaries stood for a polycrystal. Ours is the lowest site's energy at 0 K, while a measurement is made hot, and averages over many sites.", "clean_boundary": {"method": "r²SCAN", "crystal": "bcc", "sigma": 9, "disorientation_deg": 38.94, "energy_J_m2": 2.921, "excess_volume_A": 0.24, "work_of_separation_J_m2": 4.91, "roomiest_hole_radius_A": 2.18, "roomiest_hole_radius_in_the_bulk_A": 1.77, "repeat_in_coincidence_cells": 3, "found_by": "A search of 2,034 trials on interatomic potentials, ranked by the learned PET-MAD, varied the grains' slide, the boundary's number of atoms and its repeat, at the crystal's composition. r²SCAN relaxed the lowest candidates, and this is the lowest of those that ended soundly, or the simplest that ties with it. Another form lies within 3% of its energy."}, "in_the_perfect_crystal": [{"form": "interstitial", "r²SCAN": {"nearest_site_of_the_clean_cell_A": 1.77, "guest_to_neighbours_A": {"W": [1.83, 1.83, 1.83, 1.83]}, "guest_Voronoi_volume_A3": 8.8, "largest_move_of_the_host_A": 0.06, "guest_Bader_charge_e": -0.59}}], "at_the_boundary": [{"form": "interstitial, 0.8 Å from the plane", "such_places_per_nm2": 1.11, "r²SCAN": {"nearest_site_of_the_clean_cell_A": 1.93, "guest_to_neighbours_A": {"W": [1.97, 2.05, 2.06, 2.14, 2.15]}, "guest_Voronoi_volume_A3": 11.0, "largest_move_of_the_host_A": 0.13, "guest_Bader_charge_e": -0.48, "segregation_energy_eV": -0.96}}, {"form": "interstitial, 0.3 Å from the plane", "such_places_per_nm2": 1.11, "r²SCAN": {"nearest_site_of_the_clean_cell_A": 1.95, "guest_to_neighbours_A": {"W": [1.97, 2.05, 2.05, 2.24]}, "guest_Voronoi_volume_A3": 11.8, "largest_move_of_the_host_A": 0.15, "guest_Bader_charge_e": -0.46, "segregation_energy_eV": -0.95}}, {"form": "interstitial, 0.3 Å from the plane", "such_places_per_nm2": 1.11, "r²SCAN": {"nearest_site_of_the_clean_cell_A": 1.96, "guest_to_neighbours_A": {"W": [1.97, 2.0, 2.12, 2.26]}, "guest_Voronoi_volume_A3": 11.8, "largest_move_of_the_host_A": 0.1, "guest_Bader_charge_e": -0.45, "segregation_energy_eV": -0.95}}, {"form": "interstitial, on the plane", "such_places_per_nm2": 1.11, "r²SCAN": {"nearest_site_of_the_clean_cell_A": 1.91, "guest_to_neighbours_A": {"W": [1.94, 1.95, 2.05, 2.3]}, "guest_Voronoi_volume_A3": 11.2, "largest_move_of_the_host_A": 0.09, "guest_Bader_charge_e": -0.47, "segregation_energy_eV": -0.92}}, {"form": "interstitial, 0.8 Å from the plane", "such_places_per_nm2": 1.11, "r²SCAN": {"nearest_site_of_the_clean_cell_A": 1.91, "guest_to_neighbours_A": {"W": [1.96, 2.02, 2.04, 2.12, 2.23]}, "guest_Voronoi_volume_A3": 11.0, "largest_move_of_the_host_A": 0.19, "guest_Bader_charge_e": -0.47, "segregation_energy_eV": -0.91}}, {"form": "interstitial, 1.0 Å from the plane", "such_places_per_nm2": 1.11, "r²SCAN": {"nearest_site_of_the_clean_cell_A": 1.84, "guest_to_neighbours_A": {"W": [1.9, 1.94, 1.96, 2.03]}, "guest_Voronoi_volume_A3": 10.1, "largest_move_of_the_host_A": 0.1, "guest_Bader_charge_e": -0.51, "segregation_energy_eV": -0.88}}], "lowest_form": {"segregation_energy_eV": {"r²SCAN": -0.96, "PBEsol": -0.99, "RPBE": -0.91}, "agreement": "The methods agree on the sign. In r²SCAN, PBEsol and RPBE the boundary binds the guest. They span 0.08 eV, or 8% of the largest."}, "cohesion": {"method": "The cell is parted at the weakest cut that was found for the clean boundary (others may be as weak) by 13 Å of vacuum, with a dipole correction, and relaxed. The change in the work of separation is the guest's energy on the faces less that in its lowest form at the boundary (Rice and Wang's measure), so a positive one strengthens it and a negative one embrittles it. This is ideal brittle parting, with no plasticity, and it matters only as far as the guest gathers there. r²SCAN relaxed 5 of the potential's forms on the faces.", "lab_check": "This sort passed its lab check, of the sign of a guest's effect on cohesion in metals. Most of those measurements are loose, and the size of the change is unchecked.", "with_the_guest_in_its_lowest_form_on_or_just_under_either_face": {"form": "0.6 Å beyond the outermost plane of a face, with one W site left empty 2.4 Å away", "r²SCAN": {"site_without_the_guest": {"neighbours": "7 W at a mean 2.80 Å"}, "guest_off_that_site_A": 2.36, "guest_to_neighbours_A": {"W": [1.89, 1.9]}, "largest_move_of_the_host_A": 0.12, "guest_Bader_charge_e": -0.5, "change_in_work_function_eV": 0.0, "segregation_energy_eV": -1.99}, "change_in_work_of_separation_eV_per_guest": {"r²SCAN": -1.03, "PBEsol": -0.88, "RPBE": -1.0}, "at_this_coverage": {"r²SCAN": {"J_m2": -0.18, "percent_of_the_clean_work": -3.7}}, "agreement": "The methods agree on the sign. In r²SCAN, PBEsol and RPBE it lowers the work of separation of the boundary. They span 0.15 eV, or 15% of the largest."}, "with_the_guest_left_where_that_cut_finds_it": {"form": "added, 0.5 Å beyond the outermost plane of a face", "r²SCAN": {"guest_to_neighbours_A": {"W": [1.87, 1.89]}, "largest_move_of_the_host_A": 0.08, "guest_Bader_charge_e": -0.46, "change_in_work_function_eV": -0.01, "segregation_energy_eV": -1.64}, "change_in_work_of_separation_eV_per_guest": {"r²SCAN": -0.68, "PBEsol": -0.57, "RPBE": -0.68}, "at_this_coverage": {"r²SCAN": {"J_m2": -0.12, "percent_of_the_clean_work": -2.5}}, "agreement": "The methods agree on the sign. In r²SCAN, PBEsol and RPBE it lowers the work of this parting, which isn't the easiest. They span 0.11 eV, or 16% of the largest."}}, "structure": {"about": "The lowest form at the boundary, relaxed in r²SCAN, in Å, from the guest outwards. The boundary is normal to z.", "cell": [[11.204, -6.722, 0.0], [2.241, 6.722, 0.0], [0.0, 0.0, 26.535]], "atoms": "H 0.00 0.00 0.00; W -1.44 -0.59 1.20; W 0.81 1.01 1.59; W -1.56 1.21 -0.60; W 1.25 1.28 -1.16; W 0.84 -1.92 0.46; W 1.05 -0.59 -2.85; W -1.17 -1.95 -2.19; W 3.02 -0.56 1.04; W 0.80 3.35 0.16; W 0.85 -1.27 3.16; W -1.39 2.50 2.11; W -1.12 1.00 -3.29; W -1.13 3.35 -1.83; W 0.91 -3.49 -1.69; W -1.39 0.25 3.75; W -3.60 1.00 1.68; W -1.40 -2.74 2.71; W 4.01 0.85 -0.87; W 3.25 -1.89 -2.13; W -3.31 -0.53 -2.77; W -4.31 0.85 -0.83; W 0.85 1.73 4.21; W 1.06 2.49 -3.81; W 3.11 -3.51 -0.07; W -3.46 3.25 -0.04; W 0.84 -4.24 1.97; W 3.08 0.25 3.65; W 3.26 0.97 -3.39; W 3.11 -2.75 2.59; W -3.65 -1.27 3.21; W -1.38 4.83 0.47; W -1.17 -1.26 -4.89; W 1.06 -2.77 -4.35; W 1.05 0.23 -5.44; W -3.39 2.50 -3.64; W 5.36 -1.74 0.32; W -1.39 -2.01 5.29; W -3.63 1.74 4.24; W 0.86 -0.50 5.79; W 0.86 -3.50 4.70; W -1.40 3.23 4.77; W -3.64 3.97 2.63; W 3.30 -1.29 -4.86; W -1.18 4.00 -4.37; W 5.49 -0.58 -2.78; W -1.17 1.74 -5.92; W 5.33 -1.27 3.11; W -3.40 0.27 -5.37; W -3.41 4.98 -2.06; W 3.10 -2.00 5.22; W 3.29 -4.26 -3.64; W -1.39 0.99 6.35; W -5.64 1.00 -3.29; W -5.86 2.49 1.91; W 3.08 -5.73 1.60; W 5.52 -3.49 -1.63; W -3.64 -0.51 5.82; W -5.87 0.26 3.69; W 3.30 1.73 -5.93; W 3.09 1.00 6.29; W 3.09 -4.98 4.18; W -3.57 6.16 1.09; W 1.06 3.23 -6.46; W 4.32 -5.84 -0.85; W 1.06 -2.01 -6.98; W 0.86 2.49 6.88; W 5.55 -2.77 -4.30; W -1.18 -0.51 -7.52; W 5.55 0.25 -5.37; W 5.33 -0.51 5.76; W 0.86 -2.74 7.34; W 5.33 -3.50 4.69; W -3.42 3.22 -6.40; W -3.64 4.72 5.27; W 3.30 -3.51 -6.40; W -3.41 5.46 -4.82; W -1.39 -1.27 7.91; W -3.63 2.48 6.88; W 1.05 0.99 -8.05; W 3.30 -0.51 -7.48; W -5.65 1.74 -5.88; W 0.86 0.28 8.42; W -1.18 4.72 -6.97; W -1.39 3.97 7.40; W 3.10 -1.25 7.84; W 3.10 -4.24 6.81; W -5.87 0.99 6.30; W -3.41 0.99 -8.00; W -1.18 2.49 -8.59; W 5.55 -2.01 -6.93; W -3.63 0.24 8.45; W -1.39 1.75 8.98; W -5.65 -0.51 -7.46; W 5.33 -2.75 7.36; W -1.18 -2.76 -9.10; W 3.10 1.75 8.92; W 1.06 -4.24 -8.58; W 1.07 -1.27 -9.61; W 5.33 0.25 8.38; W 3.30 -2.74 -9.06; W 0.91 -1.99 9.90; W 0.87 3.24 9.65; W -1.18 0.26 -10.16; W -3.65 5.44 7.90; W -3.42 -1.28 -9.59; W 3.30 -5.73 -7.98; W -3.42 3.96 -9.04; W -5.65 2.48 -8.51; W 3.11 -3.50 9.47; W -1.32 -0.43 10.49; W 3.30 0.26 -10.11; W -3.65 3.20 9.63; W -5.86 1.71 8.91; W 1.04 1.74 -10.69; W 3.12 -0.41 10.42; W 5.54 -1.26 -9.53; W -1.41 4.70 9.98; W 0.91 0.88 11.14; W -3.42 1.74 -10.65; W 5.28 -2.01 9.98; W -5.65 0.25 -10.07; W -3.63 0.72 11.22; W 1.08 -3.50 -11.30; W -1.20 3.22 -11.38; W -1.17 -2.01 -11.67; W -1.37 2.47 11.65; W 3.30 -5.00 -10.57; W 1.14 -0.46 -12.22; W 3.35 -2.01 -11.67; W 1.02 -4.23 11.59; W 0.14 -1.86 12.41; W -3.49 -0.45 -12.18; W 2.93 -2.20 12.17; W -3.73 6.24 10.50; W -2.41 -1.91 12.42; W 3.10 -5.81 11.10; W 5.53 -3.51 -11.17; W -3.47 4.71 -11.60; W -1.21 0.72 -12.95; W -5.92 2.38 11.45; W 3.30 0.89 -12.83; W 5.55 -0.43 -12.09; W 1.05 2.49 13.20; W -2.74 4.85 12.43; W -3.61 2.45 13.22; W -5.69 0.87 -12.81; W 5.69 -2.18 12.66; W 3.34 -4.33 -13.13"}, "run_times": ["relaxations with the learned potential PET-MAD, which propose the guest's sites, 4 runs (128 to 148 atoms): 93 to 439 s each on 16 vCPUs (AMD EPYC, Intel Xeon).", "r²SCAN relaxation, 3 runs (128 to 129 atoms): 126 to 906 s each on 8 vCPUs (AMD EPYC, Intel Xeon).", "r²SCAN single point, with a search for lower electronic states, in the DFT code, 3 runs (128 to 148 atoms): 486 to 1,071 s each on 16 vCPUs (AMD EPYC, Intel Xeon).", "PBEsol stresses of the perfect crystal, for its lattice, in the DFT code (1 atoms): 4 s on 16 vCPUs (AMD EPYC).", "PBEsol single point, with a search for lower electronic states, in the DFT code, 6 runs (129 to 149 atoms): 15 to 37 s each on one H100.", "PBEsol single point, with a search for lower electronic states, in the DFT code (128 atoms): 142 s on 16 vCPUs (Intel Xeon).", "RPBE stresses of the perfect crystal, for its lattice, in the DFT code (1 atoms): 5 s on 16 vCPUs (AMD EPYC).", "RPBE single point, with a search for lower electronic states, in the DFT code, 7 runs (128 to 149 atoms): 15 to 40 s each on one H100.", "r²SCAN relaxation, 13 runs (147 to 149 atoms): 161 to 495 s each on 16 vCPUs (AMD EPYC, AMD EPYC 9755, Intel Xeon, Intel Xeon 6975P-C).", "r²SCAN relaxation, 13 runs (147 to 149 atoms): 13 to 21 s each on one H100.", "r²SCAN single point, with a search for lower electronic states, in the DFT code, 10 runs (148 to 149 atoms): 46 to 88 s each on one H100."]}